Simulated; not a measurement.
{"formula": "Ac2Rh2I", "space_group": "P-6m2", "property": "Bader charges", "method": {"name": "r²SCAN+rVV10, with Bader's analysis of the density", "program": "our DFT code", "known_error": "In our tests on over 100 crystals, our DFT code's and VASP's mean charges of an element differed by 0.01 e in the median, and by about 0.3 e at most, in perchlorates, where our DFT code's match a calculation with all the electrons."}, "notes": ["Sites are numbered by element in the order of the structure's list, and are given only where an element's atoms differ by 0.05 e or more.", "A Bader charge is not an oxidation state: in a salt it's usually smaller, and in an alloy it also counts how the atoms share the space.", "Our own script averages the atoms' charges, and gives any maximum of the density on a bond between two like atoms of a non-metal or metalloid to those atoms.", "Electrons between the atoms, as in an electride, count as an atom's unless the density has a maximum there.", "The values leave out spin–orbit coupling."], "values": {"mean_charges_e": {"Ac": 1.59, "Rh": -1.16, "I": -0.87}, "charges_of_unlike_sites_e": {"Rh1": -1.12, "Rh2": -1.19}, "mean_basin_volumes_Å3": {"Ac": 28.7, "Rh": 23.9, "I": 47.2}}, "structure": {"cell": {"a": 4.374, "c": 9.195}, "sites": [["Ac", "2g", 0, 0, 0.2106], ["Rh", "1c", "1/3", "2/3", 0], ["Rh", "1e", "2/3", "1/3", 0], ["I", "1d", "1/3", "2/3", 0.5]], "relaxed_in": "r²SCAN+rVV10", "starting_structure": "a guess, made by putting other elements into another crystal's structure, and relaxing or resizing it with learned potentials"}, "ground_state": {"method": "r²SCAN+rVV10", "program": "our DFT code", "energy_above_hull_meV_per_atom": 0, "magnetic_order": "none"}, "run_times": {"this_property": ["Our DFT code, r²SCAN+rVV10 single point with Bader charges (5 atoms, 726 k-points): 46 s on 4 vCPUs (Intel Xeon)."]}}